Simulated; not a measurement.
{"property": "local vibrational modes of a defect", "host": "zinc-blende ZnS", "formula": "ZnS", "defect": "an interstitial H", "symbol": "H_i", "charge": "-1", "space_group_of_the_host": "F-43m", "series": ["Local modes of an interstitial atom in zinc-blende ZnS", "Local modes of H_i in zinc-blende ZnS, by charge", "Local modes of H_i(-1) across hosts"], "method": "Every value is calculated by DFT, and not measured, in the plane-wave PAW program VASP 6.6.1, and is in the meta-GGA r²SCAN unless it's under another method's name. The cell has 64 sites, on the lattice of r²SCAN in our DFT code, with a shifted 2×2×2 k-mesh, a cutoff of 500 eV and the PAW files H_GW, S_GW and Zn_GW. Its charge has a uniform background, and its forces no correction for that. Each run began with a rough one in PBEsol, from neutral atoms, whose mismatch in charge can set off a BRMIX warning there. The form and spin that it starts from were the lowest at this charge in HSE06, in a search of many sites, shapes and spins in our DFT code, on an earlier build, in which this charge is stable for some Fermi levels. That leaves out states whose carrier spreads into the host's bands. Such a search misses a lower form in about 4% of cases. r²SCAN relaxed that start, and moved the light atom (H#1) by ±0.02 Å along three axes. The other force constants began as the perfect supercell's in r²SCAN, with guessed springs for new bonds. Those that a local mode needs were then calculated, by further moves along it, until at least 95% of it lay along calculated moves. That analysis is by our own code. To compare methods, r²SCAN, the screened hybrid HSE06 and the GGAs PBEsol and RPBE were each set to relax the defect in a cell of 64 sites with one k-point, and to move it there along the highest of those modes, up to three (only the highest of a degenerate set), allowing for a small change in their shape. All keep that one lattice. Each method's own would change its values. There is no dispersion term, spin–orbit coupling, temperature or zero-point expansion of the lattice.", "lab_check": "For modes of H, r²SCAN passed a check against 43 measured lines, mostly stretches, in Si, Ge, III–V and II–VI compounds and oxides. Taking the anharmonic fundamental where one is given, it was 3.3% off on average and 12% at worst, and its changes between defects in one host were 15% off, with the right sign in all 61 that were over 3%. Ten of those stretches have only a harmonic value, which was 5% too high on average. With the same anharmonic shifts, HSE06 was about 4% off (mostly too high), PBEsol 6% (mostly too low) and RPBE 3%. Over both H and heavier atoms, 45 isotope shifts were 4.6% off. Most of the measured lines were read in abstracts, reviews and tables, and no mode in a gap of the host's bands was among them.", "known_error": "No larger cell was tried in this host. In silicon, a cell of this size with this k-mesh mostly gave wavenumbers up to 3% lower than one of 216 sites, and another structure for H beside Pt or Ag. Harder PAW files at 950 eV changed 115 defects' modes by 0.5% on average and 7% at most. Moving every atom changed three defects' by at most 0.2%. A mode near a band's edge can count as local in one cell and not in another, and one can be missed if it's weakly localised, above all in a gap, or if it lies mostly on a displaced neighbour. Under 1,000 cm⁻¹ HSE06's values, which come from its forces, are now and then rough. ", "definitions": "A local mode here lies outside the perfect crystal's phonon bands (over 1% above their top, or in a gap and 2.5% clear of them), and has at least 30% of its kinetic energy on the light atoms and their neighbours. The defect's other atoms may have modes of their own, which are given apart, and only where they were calculated and lie over 2% above the bands. The point group is that of the atoms within about 3 Å of the defect, to 0.05 Å. Modes that it makes degenerate are given as one, at their mean, since the cell's shape and its k-points can split them, and can lower the point group too. Wavenumbers are harmonic unless they're called anharmonic, and are for each element's commonest isotope. Whether a mode shows in infrared absorption or Raman scattering isn't calculated. A light atom's force constants and own wavenumbers are with every other atom held, along its three principal axes, and aren't lines of a spectrum. Its quartiles are those of the wavenumbers among which its kinetic energy along that axis is shared once all atoms move. Inside the host's bands these are rough, since they rest mostly on the perfect crystal's force constants, and are no sharp lines. A small v is a vacancy.", "structure_in_r²SCAN": {"shape": "One H lies between the sites, with 2 Zn at 1.78 Å.", "point_group": "C2v", "atoms_Å": {"H#1": "0.000 0.000 0.000", "Zn#2": "-1.053 -1.056 0.975", "Zn#3": "1.056 1.053 0.975"}, "largest_force_left_eV/Å": 0.006}, "electrons_in_r²SCAN": {"net_spin_μB": 0, "least_gap_within_one_spin_at_the_k_point_eV": 2.9, "energies_of_other_net_spins_above_it_unrelaxed_with_64_sites_and_one_k_point_eV": {"2 μB": 3.05}}, "top_of_the_host's_phonon_bands_in_r²SCAN": "352 cm⁻¹, from the force constants of a perfect cell of 216 sites. Those lack the long-range field of the longest longitudinal optical waves, which may lie higher, or in a gap. Without that field a gap among the optical bands can also close, and a mode in it then isn't listed.", "local_modes": [{"r²SCAN_wavenumber_cm⁻¹": 1282, "degeneracy": 1, "lies": "265% above the host's phonon bands", "shares_of_its_kinetic_energy": {"H#1": 0.99}, "moves_for_a_longest_of_1": {"H#1": "0.71 0.71 0.00"}, "changes_of_bonds_with_those_moves": {"H#1–Zn#2": 0.84, "H#1–Zn#3": -0.84}, "direction_of_H#1's_move": "0° from a ⟨110⟩ direction", "isotopes_in_r²SCAN": [{"change": "D in place of H at H#1", "wavenumber_cm⁻¹": 912, "shift_cm⁻¹": -370.5, "ratio_of_H's_to_D's": 1.406}], "by_method_with_64_sites_and_one_k_point_cm⁻¹": {"r²SCAN": 1277, "HSE06": 1252, "PBEsol": 1207, "RPBE": 1204}, "methods'_range_as_%_of_their_mean": 5.9}, {"r²SCAN_wavenumber_cm⁻¹": 1082, "degeneracy": 1, "lies": "208% above the host's phonon bands", "shares_of_its_kinetic_energy": {"H#1": 0.98}, "moves_for_a_longest_of_1": {"H#1": "0.00 0.00 -1.00"}, "changes_of_bonds_with_those_moves": {"H#1–Zn#2": 0.55, "H#1–Zn#3": 0.56}, "direction_of_H#1's_move": "0° from a ⟨100⟩ direction", "isotopes_in_r²SCAN": [{"change": "D in place of H at H#1", "wavenumber_cm⁻¹": 772, "shift_cm⁻¹": -309.5, "ratio_of_H's_to_D's": 1.401}], "by_method_with_64_sites_and_one_k_point_cm⁻¹": {"r²SCAN": 1083, "HSE06": 1068, "PBEsol": 1022, "RPBE": 1029}, "methods'_range_as_%_of_their_mean": 5.8}, {"r²SCAN_wavenumber_cm⁻¹": 830, "degeneracy": 1, "lies": "136% above the host's phonon bands", "motion": "H#1 moves across its bonds to Zn#2 and Zn#3: a bend, or wag.", "shares_of_its_kinetic_energy": {"H#1": 0.96}, "moves_for_a_longest_of_1": {"H#1": "-0.71 0.71 0.00"}, "direction_of_H#1's_move": "0° from a ⟨110⟩ direction", "isotopes_in_r²SCAN": [{"change": "D in place of H at H#1", "wavenumber_cm⁻¹": 598, "shift_cm⁻¹": -231.2, "ratio_of_H's_to_D's": 1.386}], "by_method_with_64_sites_and_one_k_point_cm⁻¹": {"r²SCAN": 837, "HSE06": 843, "PBEsol": 789, "RPBE": 803}, "methods'_range_as_%_of_their_mean": 6.7}], "light_atoms_in_r²SCAN": [{"atom": "H#1", "neighbours_Å": {"Zn#2": 1.781, "Zn#3": 1.782}, "angle_between_them_°": 114, "principal_axes": [{"axis": "0.71 0.71 0.00", "force_constant_eV/Å²": 6.03, "own_wavenumber_cm⁻¹": 1276, "quartiles_cm⁻¹": [1280, 1280, 1280]}, {"axis": "0.00 0.00 -1.00", "force_constant_eV/Å²": 4.27, "own_wavenumber_cm⁻¹": 1073, "quartiles_cm⁻¹": [1080, 1080, 1080]}, {"axis": "0.71 -0.71 0.00", "force_constant_eV/Å²": 2.47, "own_wavenumber_cm⁻¹": 817, "quartiles_cm⁻¹": [830, 830, 830]}], "harmonic_zero_point_energy_saved_by_D_meV": 57}], "bonds_by_method_with_64_sites_and_one_k_point_Å": {"mean from H#1 to Zn#2 and Zn#3": {"r²SCAN": 1.78, "HSE06": 1.808, "PBEsol": 1.799, "RPBE": 1.81}}, "host_crystal": {"primitive_cell_Å": ["2.6951 -2.6951 0.0000", "-2.6951 0.0000 -2.6951", "2.6951 2.6951 0.0000"], "supercell_matrices": {"64 sites": [[-2, 0, 2], [-2, 0, -2], [-2, -4, -2]]}}, "run_times": ["r²SCAN relaxation, force constants and local modes, in VASP, in the small cell, on a 2×2×2 k-mesh (65 atoms): 2,881 s on 32 vCPUs (Intel Xeon).", "r²SCAN relaxation and displacements, in VASP, in the small cell (65 atoms): 1,618 s on 16 vCPUs (AMD EPYC).", "HSE06 relaxation and displacements, in VASP, in the small cell (65 atoms): 2,439 s on 32 vCPUs (AMD EPYC).", "PBEsol relaxation and displacements, in VASP, in the small cell (65 atoms): 742 s on 16 vCPUs (AMD EPYC).", "RPBE relaxation and displacements, in VASP, in the small cell (65 atoms): 610 s on 16 vCPUs (AMD EPYC).", "r²SCAN single point at another spin, in VASP, in the small cell (65 atoms): 164 s on 16 vCPUs (Intel Xeon)."]}